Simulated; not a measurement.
{"property": "nucleation of a metal on a surface: a small cluster, flat against heaped", "metal": "Fe", "atoms": 5, "substrate": "monolayer 1T-HfS₂", "series": ["Fe clusters on monolayer 1T-HfS₂, by the number of atoms", "Clusters of 5 atoms on monolayer 1T-HfS₂, by the metal", "Clusters of 5 Fe atoms, by the substrate"], "slab": "It's one free-standing layer. Its cell has 48 atoms.", "method": "Plane-wave PAW DFT, with a dipole correction, a 2×2 k-mesh and 0.03 eV of Gaussian smearing, from which the energies are extrapolated to none. r²SCAN+rVV10 (cutoff 510 eV) chose the structures. PBEsol (420 eV) and rev-vdW-DF2 (420 eV) relaxed those again wherever they give a value, with no wider search. Each of these has its own lattice constant. In the DFT code each final energy had a search for lower electronic states with collinear spins, which doesn't try every magnetic order. There is no spin–orbit, zero-point or thermal term, and no vibrations were calculated. The free atom is in each method's lowest state, which needn't be the real atom's.", "search": "The learned potentials PET-MAD-S v1.6.0 and PET-OMat-S v1.0.0 (with D3) and a third one relaxed 490 random, grown and altered starts, and any that split or came within 4.3 Å of its periodic image was dropped. r²SCAN+rVV10 at 450 eV on a 1×1 k-mesh shifted off Γ began to relax 25 of their low structures, and went on with 9, of which 4 had the full settings. A potential also chose some of the relaxations' steps, but every structure here ends on DFT's own forces (at most 0.06 eV/Å, or 0.08 in the other relaxed methods).", "definitions": "A cluster is heaped if an atom sits on top of others, or stands over 1.2 Å above one and clearly further from the slab, so an upright one counts. Any other is called flat, and can be tilted, puckered or even three-dimensional. Either may be a saddle. One under which a bond of the slab has parted counts apart, as reacted. Reactions, alloying and defects weren't searched for. But for their difference, the energies are of the lower of flat and heaped, and a positive binding is a gain.", "known_errors": "This method missed our own marks against measurements. In r²SCAN+rVV10, dimers' binding on metals had a median error of 47% (0.09 eV; always guessing the measured median gives 34%), too strong in 6 of 14, with the right sign in 10 of 11 changes over 0.1 eV. Lone atoms' binding, nearly all on metals, had a median error of 26% (0.53 eV; always guessing the measured median gives 15%), too strong in 21 of 26, with the right sign in 48 of 62 changes over 0.1 eV. Whether the flat cluster of six is the lower gave the observed wetting in 50 of 59 pairs, and wrongly said 'wets' in 9 and 'does not wet' in 0, while guessing that metals alone are wetted gets 50. No nitride, silica or passivated face was among these. A search of twice the effort from another seed, on 25 random pairs of this sort, ended over 0.1 eV lower for 8 of 129 structures and as much higher for 1 (by at most 1.2 eV, or 11% of that one's binding against free atoms). It found 6 forms that the first hadn't, and missed 3. With a denser mesh (and a metal one layer thicker) or a wider sheet, the binding per atom of 12 clusters of four against free atoms moved by at most 0.09 eV (2%). Heaped less flat moved by at most 0.11 eV (10% of its mean size), but for one case whose new search missed the lowest heap, by 2.0 eV.", "doubts": ["Some of these results are doubtful; see the notes after them."], "note": "Its flat form's atoms differ in height by 1.8 Å, so that form isn't a level layer.", "energies_eV": {"heaped less flat, for the whole cluster (positive if flat is lower)": {"r²SCAN+rVV10": 0.45}, "binding per atom, against lone adatoms": {"r²SCAN+rVV10": -0.37, "PBEsol": -0.39, "rev-vdW-DF2": -0.32}, "binding of the last atom, against a lone adatom": {"r²SCAN+rVV10": -0.33, "PBEsol": -0.92, "rev-vdW-DF2": -0.62}, "energy per atom over the bulk metal": {"r²SCAN+rVV10": 1.64, "PBEsol": 1.37, "rev-vdW-DF2": 1.47}, "binding per atom, against free atoms": {"r²SCAN+rVV10": 3.24, "PBEsol": 4.28, "rev-vdW-DF2": 3.56}, "binding against two clusters, of 3 and 2 atoms": {"r²SCAN+rVV10": 0.37, "PBEsol": -0.06, "rev-vdW-DF2": 0.14}}, "agreement_on_the_sign": {"binding per atom, against lone adatoms": "all 3 methods agree"}, "changes_of_form": ["In PBEsol the heaped cluster reacted with the surface.", "In rev-vdW-DF2 the heaped cluster reacted with the surface."], "structures_in_r²SCAN+rVV10": {"surface_cell_ang": [[14.53, 0.0], [7.27, 12.59]], "flat": {"shape": "three-dimensional", "raised_atoms": 0, "distances_between_neighbours_ang": [2.37, 2.45, 2.45, 2.49, 2.49, 3.25], "each_atom's_nearest_in_the_slab_ang": ["S 2.27, S 2.27", "S 2.22, S 2.24, S 2.32", "S 2.22, S 2.24, S 2.32", "S 2.38", "S 2.13, S 2.21, S 2.21"], "heights_over_the_clean_slab's_highest_atom_but_H_ang": [1.15, 0.7, 0.7, 2.35, 0.54], "largest_move_of_a_slab_atom_but_H_ang": 0.18, "bader_charge_e": 1.9, "atoms'_Hirshfeld_moments_muB": [2.8, 2.4, 2.4, 3.4, 2.2], "moment_of_the_cell_muB": 12.0, "highest_filled_and_lowest_empty_level_on_the_mesh_from_the_vacuum_eV": [-4.72, -4.41], "binding_within_the_cluster_lifted_off_and_frozen_eV": 7.74, "binding_of_that_frozen_cluster_to_the_slab_eV": 8.48, "distance_to_its_periodic_image_ang": 10.7, "atoms_from_its_middle_ang": ["Fe -1.73 -1.00 0.07", "Fe -1.26 1.37 -0.39", "Fe 0.55 -1.77 -0.39", "Fe 0.05 0.03 1.26", "Fe 2.39 1.38 -0.55"], "nearest_slab_atoms_ang": ["S 0.59 0.34 -1.04", "S 4.22 0.25 -1.04", "S 2.33 3.53 -1.04", "S 2.40 -2.86 -1.03", "S -1.27 3.51 -1.03", "S -1.34 -2.97 -0.98", "S -3.24 0.33 -0.98", "Hf -1.23 -0.71 -2.54", "Hf 4.13 2.39 -2.52", "Hf 2.30 -0.72 -2.57", "Hf 0.53 2.35 -2.57", "Hf 0.53 -3.86 -2.53", "Hf -3.08 2.39 -2.53"]}, "heaped": {"shape": "three-dimensional", "raised_atoms": 1, "distances_between_neighbours_ang": [2.34, 2.39, 2.45, 2.5, 2.53, 2.55, 2.73], "each_atom's_nearest_in_the_slab_ang": ["S 2.29, S 2.30, S 2.36, S 2.56, Hf 2.61", "S 2.23, S 2.24, S 2.28", "S 2.25, S 2.28", "S 2.28, S 2.31, S 2.33, Hf 2.62", "S 2.38"], "heights_over_the_clean_slab's_highest_atom_but_H_ang": [-0.1, 0.55, 1.05, 0.9, 2.06], "largest_move_of_a_slab_atom_but_H_ang": 0.49, "bader_charge_e": 1.71, "atoms'_Hirshfeld_moments_muB": [2.1, 2.3, 2.7, 2.7, 3.5], "moment_of_the_cell_muB": 12.0, "highest_filled_and_lowest_empty_level_on_the_mesh_from_the_vacuum_eV": [-4.67, -4.52], "binding_within_the_cluster_lifted_off_and_frozen_eV": 9.01, "binding_of_that_frozen_cluster_to_the_slab_eV": 6.75, "distance_to_its_periodic_image_ang": 10.5, "atoms_from_its_middle_ang": ["Fe -0.90 0.98 -0.99", "Fe 0.96 -1.95 -0.34", "Fe -1.40 -1.13 0.15", "Fe 0.93 2.15 0.01", "Fe 0.41 -0.04 1.17"], "nearest_slab_atoms_ang": ["S 1.23 0.15 -1.05", "S 2.84 -3.06 -0.86", "S -3.04 0.24 -0.57", "S -0.93 -3.17 -0.74", "S -0.88 3.33 -0.80", "S 2.77 3.24 -0.90", "S -0.97 1.11 -3.54", "Hf -0.68 -1.18 -2.44", "Hf 1.04 2.25 -2.61", "Hf -2.84 2.29 -2.24", "Hf 0.97 -4.08 -2.31", "Hf 2.80 -1.03 -2.51"]}}, "lone_adatom": {"binding_against_the_free_atom_eV": {"r²SCAN+rVV10": 3.61, "PBEsol": 4.67, "rev-vdW-DF2": 3.88}, "in_r²SCAN+rVV10": {"each_atom's_nearest_in_the_slab_ang": ["S 2.22, S 2.22, S 2.22"], "heights_over_the_clean_slab's_highest_atom_but_H_ang": [0.52], "largest_move_of_a_slab_atom_but_H_ang": 0.1, "bader_charge_e": 0.56, "atoms'_Hirshfeld_moments_muB": [2.5], "moment_of_the_cell_muB": 2.0, "highest_filled_and_lowest_empty_level_on_the_mesh_from_the_vacuum_eV": [-5.71, -4.84]}}, "free_atom's_unpaired_electrons": {"r²SCAN+rVV10": 4.0, "PBEsol": 4.0, "rev-vdW-DF2": 4.0, "HSE06+D3(BJ)": 4.0}, "bulk_metal_cohesive_energy_eV": {"r²SCAN+rVV10": 4.88, "PBEsol": 5.66, "rev-vdW-DF2": 5.03}, "clean_slab_in_r²SCAN+rVV10": {"band_edges_from_the_vacuum_on_a_3x3_mesh_through_Gamma_eV": [-6.71, -5.08]}, "other_runs": "Those of the lone adatom, the clean slab and the other references are in this pair's record of two atoms, and each smaller cluster's in its own.", "notes_on_the_results": {"doubts": ["With 2 Fe a reacted structure lies lower in r²SCAN+rVV10, so the intact ones that the energies use are only metastable.", "The program questioned the state or energy of the heaped cluster of 4 in HSE06+D3(BJ) (excitonic_instability)."]}, "run_times": ["relaxations with a learned potential, and not DFT, 5 runs (53 atoms): 1 to 28 s each on one shared H100.", "search for a cluster's structures on the learned potential PET-MAD-S v1.6.0 (53 atoms): 288 s on 8 vCPUs (Intel Xeon).", "search for a cluster's structures on the learned potential PET-OMat-S v1.0.0 (53 atoms): 167 s on 8 vCPUs (Intel Xeon).", "r²SCAN+rVV10 points of a first look at a cluster, in the DFT code, 8 runs (53 atoms): 11 to 13 s each on one H100.", "r²SCAN+rVV10 points of a first look at a cluster (first steps chosen on PET-MAD-S v1.6.0, corrected to them), in the DFT code, 9 runs (53 atoms): 18 to 23 s each on one H100.", "r²SCAN+rVV10 points of a first look at a cluster (first steps chosen on PET-OMat-S v1.0.0, corrected to them), in the DFT code, 8 runs (53 atoms): 17 to 19 s each on one H100.", "r²SCAN+rVV10 points that relax a cluster (first steps chosen on PET-OMat-S v1.0.0, corrected to them), in the DFT code, 3 runs (53 atoms): 15 to 20 s each on one H100.", "r²SCAN+rVV10 points that relax a cluster (first steps chosen on PET-MAD-S v1.6.0, corrected to them), in the DFT code, 5 runs (53 atoms): 26 to 63 s each on one H100.", "r²SCAN+rVV10 points that relax a cluster, in the DFT code (53 atoms): 14 s on one H100.", "r²SCAN+rVV10 points that relax a cluster, with the search for lower states (first steps chosen on PET-MAD-S v1.6.0, corrected to them), in the DFT code (53 atoms): 53 s on one H100.", "r²SCAN+rVV10 points that relax a cluster, with the search for lower states (first steps chosen on PET-OMat-S v1.0.0, corrected to them), in the DFT code, 3 runs (53 atoms): 57 to 59 s each on one H100.", "PBEsol points that relax a cluster, with the search for lower states (first steps chosen on PET-MAD-S v1.6.0, corrected to them), in the DFT code (53 atoms): 49 s on one H100.", "rev-vdW-DF2 points that relax a cluster, with the search for lower states (first steps chosen on PET-MAD-S v1.6.0, corrected to them), in the DFT code (53 atoms): 53 s on one H100.", "r²SCAN+rVV10 single points of a cluster lifted off its slab, with the search for lower states, in the DFT code, 2 runs (5 atoms): 26 to 28 s each on one H100.", "PBEsol points that relax a cluster, with the search for lower states (first steps chosen on PET-OMat-S v1.0.0, corrected to them), in the DFT code (53 atoms): 36 s on one H100.", "rev-vdW-DF2 points that relax a cluster, with the search for lower states (first steps chosen on PET-OMat-S v1.0.0, corrected to them), in the DFT code (53 atoms): 40 s on one H100."]}